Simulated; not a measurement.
{"series": "Adsorption of MeOH on metals with adsorbed O", "what_changes": "the metal, with its usual cover of O", "about": "These values are gathered from the members' own records, and the series may have further members that aren't given here. A pair of members is compared in the methods that have both. The methods disagree on it if two put it in opposite orders, each by more than any stated margin, and it's otherwise too close to tell if one is within that margin. Signs are counted likewise. A percentage is null where the mean size is within the margin. Agreement between methods doesn't show that they're right.", "quantities": [{"quantity": "adsorption energy, in eV", "methods_and_checks": ["Plane-wave PAW DFT, with one adsorbate in a periodic slab's cell. A learned potential proposed the poses, r²SCAN+rVV10 relaxed the best, and the other functionals took its lowest structure, which they relaxed again on metals and left as it was elsewhere, so another form may be lower in them. Each value is for the lowest structure found in which the adsorbate stays whole, counted from the clean slab and the free adsorbate, and is negative for binding. A member that reacted in every start, or in effect in its lowest structure, is missing. Reactions weren't searched for and no barrier was calculated, so a member with no remark on a lower product may be only metastable too. Members can also differ in their cell, as each one's coverage shows, and unlike surfaces in their slab's thickness and in how fully they're ended."], "members": [{"member": "Mo(110), with half a layer of O in threefold hollows (2×1)", "note": "0.9 per nm²; O bonded to the surface's Mo at 2.40 Å; its class is unchecked against measurements", "r²SCAN+rVV10": -1.02, "rev-vdW-DF2": -0.86, "vdW-DF2": -0.69, "RPBE": -0.21}, {"member": "Ru(0001), with a quarter layer of O in hcp hollows (2×2)", "note": "1.0 per nm²; O bonded to the surface's Ru at 2.22 Å, hydrogen-bonded; its class is unchecked against measurements", "r²SCAN+rVV10": -1.16, "rev-vdW-DF2": -0.99, "vdW-DF2": -0.82, "RPBE": -0.33}, {"member": "W(110), with half a layer of O in threefold hollows (2×1)", "note": "0.9 per nm²; O bonded to the surface's W at 2.26 Å; its class is unchecked against measurements", "r²SCAN+rVV10": -0.95, "rev-vdW-DF2": -0.82, "vdW-DF2": -0.69, "RPBE": -0.18}, {"member": "Ir(111), with a quarter layer of O in fcc hollows (2×2)", "note": "1.0 per nm²; O bonded to the surface's Ir at 2.20 Å, hydrogen-bonded; its class is unchecked against measurements", "r²SCAN+rVV10": -1.07, "rev-vdW-DF2": -0.88, "vdW-DF2": -0.66, "RPBE": -0.21}, {"member": "Pt(111), with a quarter layer of O in fcc hollows (2×2)", "note": "0.9 per nm²; O bonded to the surface's Pt at 2.28 Å, hydrogen-bonded; its class is unchecked against measurements", "r²SCAN+rVV10": -0.78, "rev-vdW-DF2": -0.63, "vdW-DF2": -0.52, "RPBE": -0.08}], "agreement": {"margin": 0.05, "all methods": {"on_each_member's_sign": {"agree": 5, "disagree": 0}, "on_each_pair's_order": {"agree": 7, "disagree": 0, "too_close_to_tell": 3}}, "rev-vdW-DF2 against r²SCAN+rVV10": {"on_each_member's_sign": {"agree": 5, "disagree": 0}, "on_each_pair's_order": {"agree": 8, "disagree": 0, "too_close_to_tell": 2}, "mean_difference": 0.16, "mean_absolute_difference_as_percent_of_the_mean_size": 16.1, "mean_absolute_difference_in_changes_between_members_as_percent_of_their_mean_size": 15.9}, "vdW-DF2 against r²SCAN+rVV10": {"on_each_member's_sign": {"agree": 5, "disagree": 0}, "on_each_pair's_order": {"agree": 7, "disagree": 0, "too_close_to_tell": 3}, "mean_difference": 0.32, "mean_absolute_difference_as_percent_of_the_mean_size": 32.1, "mean_absolute_difference_in_changes_between_members_as_percent_of_their_mean_size": 43.2}, "RPBE against r²SCAN+rVV10": {"on_each_member's_sign": {"agree": 5, "disagree": 0}, "on_each_pair's_order": {"agree": 7, "disagree": 0, "too_close_to_tell": 3}, "mean_difference": 0.794, "mean_absolute_difference_as_percent_of_the_mean_size": 79.7, "mean_absolute_difference_in_changes_between_members_as_percent_of_their_mean_size": 43.2}}}]}